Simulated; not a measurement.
{"subject": "Diffusion of H along the Σ11 (332)[1-10] symmetric tilt boundary of Mo (bcc)", "series": ["Solutes and the host's own atoms diffusing along the Σ11 (332)[1-10] symmetric tilt boundary of Mo (bcc), in which the moving element changes", "Diffusion of H along grain boundaries of Mo (bcc), in which the boundary changes", "Diffusion of H along the Σ11 (332)[1-10] symmetric tilt boundary of metals, in which the host changes"], "method": "Plane-wave PAW r²SCAN, at a cutoff of 510 eV, with no spin–orbit coupling, zero-point energy, tunnelling or entropy. The periodic cell has 152 sites and one defect, 10.3 Å from its images. Its size is fixed, as are the atoms at its second boundary, 13.0 Å away. The perfect crystal's cell has 128 sites, and meshes that are about as dense. A learned potential proposed the defect's forms and the hops between them, some of several atoms at once, within about 4.5 Å of the boundary. An optimiser of ours then relaxed on r²SCAN's forces the forms that might be lowest, and the forms and saddles of the lowest routes, aiming at 0.03 eV/Å, on 4 k-points and with a Gaussian smearing of 0.25 eV. Those runs had no spin. Hops in which atoms pass from site to site in a ring round the cell were left out. Each relaxed hop was traced from end to end, in steps that move no atom by more than about 0.7 Å, so a short one may have no points but its ends and its top. No frequencies were calculated. Each energy is a single point on 24 k-points, with a search for lower electronic states, extrapolated from a smearing of 0.15 eV. There the program solves a few k-points and interpolates to the rest, and the search's trials take a coarser mesh. The other methods are such single points on r²SCAN's deciding structures, on 24 k-points, scaled to their own volume of Mo: PBEsol (480 eV, lengths × 0.9932) and RPBE (480 eV, lengths × 1.008). Lengths, charges and moments are r²SCAN's. A route is a chain of hops that carries H on without end, at least partly along the named direction, and its migration barrier is its highest point over that defect's lowest form. Each activation energy counts from the lowest state in its own cell, so where the boundary binds the mover it can have a higher one than the crystal and still carry more. An activation energy adds the cost of forming that defect from the lowest state of H in the same cell, with the host's atoms taken from or given to the perfect crystal. H was made to travel only as an interstitial.", "known_errors": "In random cases without a gap, a second search, twice as hard and on another potential, changed the easiest direction's value by 0.03 eV on average (2% of the mean value), and by over 0.1 eV in 4 of 32, and the other direction's by 0.02 eV on average (1% of the mean value), and by over 0.1 eV in 3 of 32. In tests, mostly of metals' grain boundaries, a new search in a cell of about twice the area changed the easiest direction's value by 0.15 eV on average (8% of the mean value), and by over 0.1 eV in 7 of 12, and the other direction's by 0.13 eV on average (6% of the mean value), and by over 0.1 eV in 3 of 11. One ordered boundary or interface at 0 K isn't a real one, which is more disordered and has many routes.", "lab_check": "This sort missed its lab check, of activation energies in metals. Differences between guests in one metal were off by 0.41 eV, or 148% of their measured size. Differences between metals' self-diffusion were off by 0.50 eV, or 54% of their measured size. Most guests' measurements are of the triple product, which includes segregation, and were compared with the route's top over the guest in the perfect crystal. The median of three of our higher-energy boundaries stood for a polycrystal. Each was taken in its easiest direction, though a real polycrystal needs the harder ones too.", "clean_boundary": {"method": "r²SCAN", "crystal": "bcc", "sigma": 11, "disorientation_deg": 50.48, "energy_J_m2": 1.934, "excess_volume_A": 0.22, "work_of_separation_J_m2": 4.58, "roomiest_hole_radius_A": 2.0, "roomiest_hole_radius_in_the_bulk_A": 1.76, "repeat_in_coincidence_cells": 1, "found_by": "A search of 5,443 trials on interatomic potentials, ranked by the learned PET-MAD, varied the grains' slide, the boundary's number of atoms and its repeat, at the crystal's composition. r²SCAN relaxed the lowest candidates, and this is the lowest of those that ended soundly, or the simplest that ties with it. Another form lies within 3% of its energy."}, "in_the_perfect_crystal": [{"defect": "H on a site", "searched": {"PET-MAD": {"starts": 5, "forms": 1}, "r²SCAN": {"forms": 1}}, "forms": [{"form": "A", "H": {"neighbours_A": {"Mo": [1.88, 2.21, 2.23, 2.26, 2.28]}, "next_atom_beyond_those_A": 3.34, "Voronoi_volume_A3": 13.6, "from_the_nearest_Mo_site_A": 1.26, "Bader_charge_e": -0.41}, "over_the_lowest_form_eV": {"r²SCAN": 0.0}}], "lowest_form_over_the_lowest_state_of_H_here_eV": {"r²SCAN": 2.03, "PBEsol": 1.92, "RPBE": 1.8}}, {"defect": "H as an interstitial", "searched": {"PET-MAD": {"starts": 18, "forms": 1, "paths": 12}, "r²SCAN": {"forms": 1, "paths": 2, "further_tops_looked_at": 1}}, "forms": [{"form": "A", "H": {"neighbours_A": {"Mo": [1.83, 1.83, 1.83, 1.83]}, "next_atom_beyond_those_A": 2.85, "Voronoi_volume_A3": 8.8, "Bader_charge_e": -0.56}, "over_the_lowest_form_eV": {"r²SCAN": 0.0}}], "lowest_form_over_the_lowest_state_of_H_here_eV": {"r²SCAN": 0.0, "PBEsol": 0.0, "RPBE": 0.0}, "main_hops": [{"hop": 1, "between_forms": ["A", "A"], "atoms_that_move_A": [["H", 1.11]], "H_at_the_top": {"neighbours_A": {"Mo": [1.77, 1.77, 1.82]}, "next_atom_beyond_those_A": 2.28, "Voronoi_volume_A3": 8.8, "Bader_charge_e": -0.54}, "top_over_its_two_ends_eV": {"r²SCAN": [0.17, 0.17]}, "top_over_the_lowest_form_eV": {"r²SCAN": 0.17}}], "lowest_route_in_any_direction": {"hops_in_a_repeat": 3, "repeat_A": 2.74, "highest_hop": 1, "migration_barrier_eV": {"r²SCAN": 0.17, "PBEsol": 0.16, "RPBE": 0.16}}}], "at_the_boundary": [{"defect": "H on a site", "searched": {"PET-MAD": {"starts": 23, "forms": 9}, "r²SCAN": {"forms": 2}}, "forms": [{"form": "A", "H": {"height_A": 1.2, "neighbours_A": {"Mo": [1.89, 2.02, 2.19, 2.37]}, "next_atom_beyond_those_A": 2.62, "Voronoi_volume_A3": 13.1, "from_the_nearest_Mo_site_A": 1.12, "Bader_charge_e": -0.43}, "over_the_lowest_form_eV": {"r²SCAN": 0.0}}], "lowest_form_over_the_lowest_state_of_H_here_eV": {"r²SCAN": 1.64, "PBEsol": 1.7, "RPBE": 1.56}}, {"defect": "H as an interstitial", "searched": {"PET-MAD": {"starts": 76, "forms": 46, "paths": 849}, "r²SCAN": {"forms": 10, "paths": 6, "further_tops_looked_at": 23}}, "forms": [{"form": "A", "H": {"height_A": 0.64, "neighbours_A": {"Mo": [1.98, 2.03, 2.04, 2.14, 2.23, 2.32]}, "next_atom_beyond_those_A": 3.35, "Voronoi_volume_A3": 10.0, "Bader_charge_e": -0.48}, "over_the_lowest_form_eV": {"r²SCAN": 0.0}}, {"form": "B", "H": {"height_A": 0.65, "neighbours_A": {"Mo": [1.9, 1.94, 1.97, 2.01, 2.46]}, "next_atom_beyond_those_A": 3.12, "Voronoi_volume_A3": 10.7, "Bader_charge_e": -0.52}, "over_the_lowest_form_eV": {"r²SCAN": 0.05}}, {"form": "C", "H": {"height_A": 0.64, "neighbours_A": {"Mo": [1.81, 1.82, 1.83, 1.89]}, "next_atom_beyond_those_A": 2.84, "Voronoi_volume_A3": 9.5, "Bader_charge_e": -0.55}, "over_the_lowest_form_eV": {"r²SCAN": 0.5}}], "lowest_form_over_the_lowest_state_of_H_here_eV": {"r²SCAN": 0.0, "PBEsol": 0.0, "RPBE": 0.0}, "main_hops": [{"hop": 1, "between_forms": ["A", "A"], "atoms_that_move_A": [["H", 1.7]], "H_at_the_top": {"height_A": 0.83, "neighbours_A": {"Mo": [1.91, 1.93, 1.99]}, "next_atom_beyond_those_A": 2.51, "Voronoi_volume_A3": 10.7, "Bader_charge_e": -0.47}, "top_over_its_two_ends_eV": {"r²SCAN": [0.27, 0.27]}, "top_over_the_lowest_form_eV": {"r²SCAN": 0.27}}, {"hop": 2, "between_forms": ["A", "B"], "atoms_that_move_A": [["H", 1.68]], "H_at_the_top": {"height_A": 0.74, "neighbours_A": {"Mo": [1.87, 1.88, 1.92]}, "next_atom_beyond_those_A": 2.46, "Voronoi_volume_A3": 10.5, "Bader_charge_e": -0.48}, "top_over_its_two_ends_eV": {"r²SCAN": [0.27, 0.22]}, "top_over_the_lowest_form_eV": {"r²SCAN": 0.27}}, {"hop": 3, "between_forms": ["A", "B"], "atoms_that_move_A": [["H", 1.98]], "H_at_the_top": {"height_A": 0.07, "neighbours_A": {"Mo": [1.83, 1.83, 1.85]}, "next_atom_beyond_those_A": 2.61, "Voronoi_volume_A3": 11.0, "Bader_charge_e": -0.5}, "top_over_its_two_ends_eV": {"r²SCAN": [0.28, 0.23]}, "top_over_the_lowest_form_eV": {"r²SCAN": 0.28}}, {"hop": 4, "between_forms": ["A", "C"], "atoms_that_move_A": [["H", 1.73]], "H_at_the_top": {"height_A": 0.25, "neighbours_A": {"Mo": [1.78, 1.78, 1.79]}, "next_atom_beyond_those_A": 2.28, "Voronoi_volume_A3": 9.9, "Bader_charge_e": -0.53}, "top_over_its_two_ends_eV": {"r²SCAN": [0.59, 0.08]}, "top_over_the_lowest_form_eV": {"r²SCAN": 0.59}}, {"hop": 5, "between_forms": ["C", "C"], "atoms_that_move_A": [["H", 1.26]], "H_at_the_top": {"height_A": 0.75, "neighbours_A": {"Mo": [1.76, 1.79, 1.8]}, "next_atom_beyond_those_A": 2.26, "Voronoi_volume_A3": 8.8, "Bader_charge_e": -0.55}, "top_over_its_two_ends_eV": {"r²SCAN": [0.27, 0.27]}, "top_over_the_lowest_form_eV": {"r²SCAN": 0.77}}], "lowest_route_along_[1-10]": {"hops_in_a_repeat": 4, "repeat_A": {"[1-10]": 4.46, "[11-3]": 0.0}, "highest_hop": 5, "migration_barrier_eV": {"r²SCAN": 0.77, "PBEsol": 0.81, "RPBE": 0.71}}, "lowest_route_along_[11-3]": {"hops_in_a_repeat": 6, "repeat_A": {"[1-10]": 0.0, "[11-3]": 5.22}, "highest_hop": 3, "migration_barrier_eV": {"r²SCAN": 0.28, "PBEsol": 0.31, "RPBE": 0.24}}}], "result": {"in the perfect crystal": {"carried_in_r²SCAN_by": "H as an interstitial", "activation_energy_eV": {"r²SCAN": 0.17, "PBEsol": 0.16, "RPBE": 0.16}}, "along [1-10]": {"carried_in_r²SCAN_by": "H as an interstitial", "activation_energy_eV": {"r²SCAN": 0.77, "PBEsol": 0.81, "RPBE": 0.71}}, "along [11-3]": {"carried_in_r²SCAN_by": "H as an interstitial", "activation_energy_eV": {"r²SCAN": 0.28, "PBEsol": 0.31, "RPBE": 0.24}}, "segregation_energy_eV_negative_if_bound": {"r²SCAN": -0.82, "PBEsol": -0.85, "RPBE": -0.77}, "easiest_top_over_the_lowest_state_in_the_perfect_crystal_eV": {"r²SCAN": -0.55, "PBEsol": -0.55, "RPBE": -0.52}, "easiest_direction_less_the_perfect_crystal_eV": {"r²SCAN": 0.1, "PBEsol": 0.14, "RPBE": 0.09}, "agreement": "The methods agree on the sign. In r²SCAN, PBEsol and RPBE the activation energy is higher along the boundary. They span 0.05 eV, or 36% of the largest.", "with_the_segregation_energy_counted": {"about": "That difference plus the segregation energy is the change in the activation energy of the flux of H, while it's dilute and in equilibrium with the perfect crystal. A strongly bound one soon fills its sites, and then gains less.", "easiest_direction_less_the_perfect_crystal_eV": {"r²SCAN": -0.72, "PBEsol": -0.71, "RPBE": -0.68}, "agreement": "The methods agree on the sign. In r²SCAN, PBEsol and RPBE that flux has a lower activation energy along the boundary. They span 0.04 eV, or 6% of the largest."}, "log10_rates": {"about": "The common logarithm of (kT/h) exp(−E/kT), per second, with that activation energy as E. The prefactor is assumed, and entropies and correlation are left out, so it may be off by a few powers of ten.", "at_100_C": {"easiest direction": {"r²SCAN": 9.1, "PBEsol": 8.7, "RPBE": 9.6, "spread": 0.9}, "perfect crystal": {"r²SCAN": 10.6, "PBEsol": 10.7, "RPBE": 10.7, "spread": 0.1}}, "at_400_C": {"easiest direction": {"r²SCAN": 11.1, "PBEsol": 10.8, "RPBE": 11.4, "spread": 0.6}, "perfect crystal": {"r²SCAN": 11.9, "PBEsol": 11.9, "RPBE": 11.9, "spread": 0.0}}}}, "structures": {"of": "H as an interstitial, at the boundary, relaxed in r²SCAN", "cell_A": [[8.9117, 5.225, 0.0], [-8.9117, 5.225, 0.0], [0.0, 0.0, 25.9668]], "boundary_at_z_A": 12.98, "symbols": "Mo Mo Mo Mo Mo Mo Mo Mo Mo Mo Mo Mo Mo Mo Mo Mo Mo Mo Mo Mo Mo Mo Mo Mo Mo Mo Mo Mo Mo Mo Mo Mo Mo Mo Mo Mo Mo Mo Mo Mo Mo Mo Mo Mo Mo Mo Mo Mo Mo Mo Mo Mo Mo Mo Mo Mo Mo Mo Mo Mo Mo Mo Mo Mo Mo Mo Mo Mo Mo Mo Mo Mo Mo Mo Mo Mo Mo Mo Mo Mo Mo Mo Mo Mo Mo Mo Mo Mo Mo Mo Mo Mo Mo Mo Mo Mo Mo Mo Mo Mo Mo Mo Mo Mo Mo Mo Mo Mo Mo Mo Mo Mo Mo Mo Mo Mo Mo Mo Mo Mo Mo Mo Mo Mo Mo Mo Mo Mo Mo Mo Mo Mo Mo Mo Mo Mo Mo Mo Mo Mo Mo Mo Mo Mo Mo Mo Mo Mo Mo Mo Mo Mo H", "lowest_form_A": [[-4.46, 6.32, 0.65], [-2.23, 10.14, 0.96], [-4.46, 8.68, 1.87], [-4.46, 6.07, 24.1], [-2.23, 7.52, 25.01], [-4.46, 8.94, 25.31], [0.0, 1.1, 0.65], [2.23, 4.91, 0.96], [0.0, 3.46, 1.87], [0.0, 0.85, 24.1], [2.23, 2.3, 25.01], [0.0, 3.71, 25.31], [0.0, 6.32, 0.65], [2.23, 10.14, 0.96], [0.0, 8.68, 1.87], [0.0, 6.07, 24.1], [2.23, 7.52, 25.01], [0.0, 8.94, 25.31], [4.46, 6.32, 0.65], [6.68, 10.14, 0.96], [4.46, 8.68, 1.87], [4.46, 6.07, 24.1], [6.68, 7.52, 25.01], [4.46, 8.94, 25.31], [-2.23, 7.26, 2.45], [-4.46, 5.81, 3.15], [-2.23, 9.63, 3.78], [-4.46, 8.2, 4.49], [-2.23, 6.78, 5.14], [-4.46, 5.35, 5.82], [-2.23, 9.15, 6.48], [-4.46, 7.72, 7.16], [-2.24, 6.29, 7.84], [-4.46, 10.1, 8.48], [-2.24, 8.67, 9.19], [-4.47, 7.26, 9.82], [-2.23, 5.81, 10.52], [-4.48, 9.62, 11.11], [-2.26, 8.19, 11.93], [-4.47, 6.75, 12.32], [-4.45, 9.35, 13.64], [-2.23, 5.53, 13.96], [-4.46, 6.98, 14.86], [-2.22, 8.41, 15.46], [-4.45, 9.86, 16.13], [-2.22, 6.04, 16.78], [-4.45, 7.47, 17.48], [-2.22, 8.9, 18.13], [-4.45, 10.32, 18.81], [-2.22, 6.53, 19.48], [-4.45, 7.95, 20.15], [-2.22, 9.38, 20.83], [-4.45, 5.58, 21.48], [-2.22, 7.01, 22.18], [-4.46, 8.42, 22.82], [-2.23, 9.87, 23.51], [2.22, 2.03, 2.45], [-0.0, 0.59, 3.15], [2.22, 4.41, 3.78], [-0.0, 2.98, 4.49], [2.22, 1.55, 5.14], [-0.0, 0.12, 5.82], [2.22, 3.92, 6.49], [-0.0, 2.5, 7.16], [2.22, 1.07, 7.84], [-0.0, 4.87, 8.48], [2.22, 3.44, 9.19], [-0.0, 2.03, 9.83], [2.22, 0.59, 10.52], [-0.01, 4.39, 11.12], [2.22, 2.93, 12.02], [-0.01, 1.52, 12.33], [0.01, 4.12, 13.64], [2.22, 0.3, 13.93], [0.0, 1.76, 14.85], [2.24, 3.19, 15.44], [0.01, 4.62, 16.14], [2.23, 0.82, 16.77], [0.01, 2.25, 17.48], [2.24, 3.67, 18.13], [0.01, 5.1, 18.81], [2.23, 1.3, 19.48], [0.0, 2.73, 20.15], [2.23, 4.16, 20.83], [0.0, 0.36, 21.48], [2.23, 1.79, 22.18], [0.0, 3.2, 22.82], [2.23, 4.64, 23.52], [2.23, 7.26, 2.45], [-0.0, 5.81, 3.15], [2.22, 9.63, 3.78], [-0.0, 8.2, 4.49], [2.23, 6.78, 5.14], [-0.0, 5.35, 5.82], [2.22, 9.15, 6.49], [-0.0, 7.72, 7.16], [2.22, 6.29, 7.84], [-0.01, 10.1, 8.48], [2.22, 8.66, 9.19], [-0.0, 7.26, 9.82], [2.22, 5.82, 10.52], [-0.0, 9.61, 11.11], [2.22, 8.16, 12.01], [0.0, 6.74, 12.32], [-0.0, 9.34, 13.64], [2.24, 5.52, 13.94], [0.05, 6.96, 14.89], [2.24, 8.41, 15.44], [0.01, 9.86, 16.14], [2.24, 6.04, 16.78], [0.01, 7.47, 17.49], [2.24, 8.9, 18.13], [0.01, 10.33, 18.81], [2.24, 6.53, 19.48], [0.0, 7.95, 20.15], [2.23, 9.38, 20.83], [0.0, 5.58, 21.48], [2.23, 7.01, 22.18], [0.0, 8.42, 22.82], [2.23, 9.87, 23.51], [6.68, 7.26, 2.45], [4.45, 5.81, 3.15], [6.68, 9.63, 3.78], [4.45, 8.2, 4.49], [6.68, 6.78, 5.14], [4.45, 5.35, 5.82], [6.68, 9.15, 6.49], [4.45, 7.72, 7.16], [6.68, 6.3, 7.84], [4.45, 10.1, 8.48], [6.68, 8.66, 9.19], [4.45, 7.26, 9.83], [6.68, 5.82, 10.52], [4.45, 9.61, 11.11], [6.68, 8.16, 12.02], [4.45, 6.75, 12.33], [4.46, 9.35, 13.63], [6.69, 5.54, 13.95], [4.46, 6.99, 14.85], [6.69, 8.42, 15.44], [4.46, 9.86, 16.13], [6.69, 6.04, 16.77], [4.46, 7.48, 17.48], [6.69, 8.9, 18.13], [4.46, 10.32, 18.81], [6.69, 6.53, 19.48], [4.46, 7.95, 20.15], [6.69, 9.38, 20.83], [4.46, 5.58, 21.48], [6.69, 7.01, 22.18], [4.46, 8.42, 22.82], [6.68, 9.87, 23.52], [-1.38, 7.47, 13.62]], "top_of_the_easiest_route_A": [[-4.46, 6.32, 0.65], [-2.23, 10.14, 0.96], [-4.46, 8.68, 1.87], [-4.46, 6.07, 24.1], [-2.23, 7.52, 25.01], [-4.46, 8.94, 25.31], [0.0, 1.1, 0.65], [2.23, 4.91, 0.96], [0.0, 3.46, 1.87], [0.0, 0.85, 24.1], [2.23, 2.3, 25.01], [0.0, 3.71, 25.31], [0.0, 6.32, 0.65], [2.23, 10.14, 0.96], [0.0, 8.68, 1.87], [0.0, 6.07, 24.1], [2.23, 7.52, 25.01], [0.0, 8.94, 25.31], [4.46, 6.32, 0.65], [6.68, 10.14, 0.96], [4.46, 8.68, 1.87], [4.46, 6.07, 24.1], [6.68, 7.52, 25.01], [4.46, 8.94, 25.31], [-2.23, 7.26, 2.45], [-4.46, 5.82, 3.14], [-2.23, 9.64, 3.78], [-4.46, 8.2, 4.49], [-2.22, 6.78, 5.13], [-4.45, 5.36, 5.82], [-2.22, 9.16, 6.48], [-4.45, 7.73, 7.16], [-2.22, 6.3, 7.84], [-4.45, 10.11, 8.48], [-2.22, 8.68, 9.18], [-4.46, 7.27, 9.82], [-2.21, 5.82, 10.48], [-4.46, 9.64, 11.11], [-2.24, 8.27, 11.9], [-4.44, 6.77, 12.32], [-4.45, 9.34, 13.64], [-2.26, 5.49, 14.04], [-4.47, 6.97, 14.87], [-2.23, 8.4, 15.46], [-4.46, 9.85, 16.14], [-2.24, 6.03, 16.78], [-4.46, 7.46, 17.49], [-2.23, 8.89, 18.13], [-4.46, 10.32, 18.81], [-2.23, 6.52, 19.48], [-4.46, 7.95, 20.15], [-2.23, 9.38, 20.83], [-4.46, 5.58, 21.48], [-2.23, 7.01, 22.19], [-4.46, 8.42, 22.82], [-2.23, 9.87, 23.52], [2.23, 2.03, 2.45], [0.0, 0.59, 3.15], [2.23, 4.41, 3.78], [0.0, 2.98, 4.49], [2.23, 1.56, 5.14], [0.0, 0.13, 5.81], [2.23, 3.93, 6.48], [0.01, 2.51, 7.16], [2.23, 1.08, 7.83], [0.01, 4.88, 8.48], [2.24, 3.45, 9.19], [0.01, 2.04, 9.83], [2.24, 0.6, 10.53], [0.02, 4.39, 11.11], [2.23, 2.94, 12.01], [0.0, 1.53, 12.33], [-0.0, 4.12, 13.64], [2.22, 0.29, 13.93], [-0.01, 1.75, 14.86], [2.22, 3.18, 15.44], [0.0, 4.62, 16.14], [2.22, 0.8, 16.77], [-0.0, 2.24, 17.48], [2.22, 3.66, 18.13], [-0.0, 5.09, 18.81], [2.22, 1.29, 19.48], [-0.0, 2.72, 20.15], [2.23, 4.15, 20.83], [-0.0, 0.35, 21.48], [2.23, 1.78, 22.18], [-0.0, 3.2, 22.82], [2.23, 4.64, 23.52], [2.23, 7.26, 2.45], [0.0, 5.82, 3.14], [2.23, 9.63, 3.78], [0.0, 8.2, 4.49], [2.23, 6.78, 5.14], [0.0, 5.36, 5.81], [2.23, 9.16, 6.49], [0.01, 7.73, 7.16], [2.24, 6.3, 7.83], [0.01, 10.11, 8.48], [2.24, 8.68, 9.19], [0.02, 7.27, 9.82], [2.24, 5.82, 10.52], [0.02, 9.63, 11.12], [2.24, 8.17, 12.0], [0.03, 6.74, 12.32], [-0.01, 9.33, 13.64], [2.23, 5.51, 13.93], [0.01, 6.97, 14.89], [2.22, 8.4, 15.44], [-0.0, 9.85, 16.14], [2.22, 6.03, 16.78], [-0.0, 7.46, 17.49], [2.22, 8.89, 18.13], [-0.0, 10.32, 18.81], [2.22, 6.52, 19.48], [-0.01, 7.95, 20.15], [2.22, 9.38, 20.83], [-0.0, 5.58, 21.48], [2.23, 7.01, 22.19], [-0.0, 8.42, 22.82], [2.23, 9.87, 23.52], [6.68, 7.26, 2.45], [4.46, 5.82, 3.15], [6.68, 9.63, 3.78], [4.46, 8.2, 4.49], [6.69, 6.78, 5.14], [4.46, 5.36, 5.81], [6.69, 9.15, 6.48], [4.46, 7.73, 7.16], [6.69, 6.31, 7.83], [4.46, 10.11, 8.48], [6.69, 8.68, 9.19], [4.46, 7.27, 9.83], [6.69, 5.84, 10.52], [4.47, 9.63, 11.12], [6.7, 8.17, 12.01], [4.46, 6.76, 12.34], [4.44, 9.34, 13.64], [6.68, 5.52, 13.94], [4.45, 6.97, 14.86], [6.68, 8.39, 15.46], [4.44, 9.84, 16.15], [6.68, 6.03, 16.77], [4.45, 7.46, 17.48], [6.68, 8.88, 18.13], [4.45, 10.32, 18.81], [6.68, 6.52, 19.48], [4.45, 7.95, 20.15], [6.68, 9.38, 20.83], [4.45, 5.58, 21.48], [6.68, 7.01, 22.19], [4.45, 8.42, 22.82], [6.68, 9.87, 23.52], [-1.7, 6.82, 12.92]]}, "run_times": ["search for forms and paths on the learned potential PET-MAD, 20 runs (128 to 153 atoms): 3 to 752 s each on 8 vCPUs (AMD EPYC, Intel Xeon).", "search for forms and paths on the learned potential PET-MAD (153 atoms): 8,057 s on 16 vCPUs (AMD EPYC).", "r²SCAN relaxations of forms, paths and saddles in the DFT code, 33 runs (152 to 153 atoms): 149 to 2,134 s each on 16 vCPUs (AMD EPYC, AMD EPYC 9755, Intel Xeon, Intel Xeon 6975P-C, Intel Xeon Platinum 8488C).", "r²SCAN single point, with a search for lower electronic states, in the DFT code, 10 runs (152 to 153 atoms): 44 to 60 s each on one H100.", "PBEsol stresses of the perfect crystal, for its lattice, in the DFT code (1 atoms): 5 s on 16 vCPUs (AMD EPYC).", "PBEsol single point, with a search for lower electronic states, in the DFT code, 7 runs (152 to 153 atoms): 26 to 33 s each on one H100.", "RPBE stresses of the perfect crystal, for its lattice, in the DFT code (1 atoms): 4 s on 16 vCPUs (AMD EPYC).", "RPBE single point, with a search for lower electronic states, in the DFT code, 7 runs (152 to 153 atoms): 28 to 43 s each on one H100.", "r²SCAN relaxations of forms, paths and saddles in the DFT code, 5 runs (128 to 129 atoms): 92 to 559 s each on 8 vCPUs (AMD EPYC).", "r²SCAN single point, with a search for lower electronic states, in the DFT code, 2 runs (128 atoms): 387 to 476 s each on 16 vCPUs (AMD EPYC).", "PBEsol single point, with a search for lower electronic states, in the DFT code, 3 runs (128 to 129 atoms): 30 to 31 s each on one H200.", "RPBE single point, with a search for lower electronic states, in the DFT code, 3 runs (128 to 129 atoms): 20 to 23 s each on one H200.", "r²SCAN single point, with a search for lower electronic states, in the DFT code, 2 runs (129 atoms): 32 to 33 s each on one H200.", "PBEsol single point, with a search for lower electronic states, in the DFT code (128 atoms): 217 s on 16 vCPUs (AMD EPYC).", "RPBE single point, with a search for lower electronic states, in the DFT code (128 atoms): 160 s on 16 vCPUs (AMD EPYC)."]}